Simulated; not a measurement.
{"property": "nucleation of a metal on a surface: a small cluster, flat against heaped", "metal": "Rh", "atoms": 3, "substrate": "θ-TaN(0001), with a full layer of NH in the places of the next N", "series": ["Rh clusters on θ-TaN(0001), with a full layer of NH in the places of the next N, by the number of atoms", "Clusters of 3 atoms on θ-TaN(0001), with a full layer of NH in the places of the next N, by the metal", "Clusters of 3 Rh atoms, by the substrate"], "slab": "The slab was cut from the bulk crystal, with 7 atomic layers, and Ta outermost on both sides before its top was covered. The lowest 3 are held at the bulk's places. Its cell has 108 atoms. θ-TaN has the structure of WC, and isn't the usual hexagonal phase, ε. Barrier films are mostly cubic or amorphous. The full, ordered layer is an idealised ending.", "method": "Plane-wave PAW DFT, with a dipole correction, a 3×3 k-mesh and 0.15 eV of Gaussian smearing, from which the energies are extrapolated to none. PBEsol (cutoff 510 eV) chose the structures. r²SCAN+rVV10 (510 eV) and RPBE (510 eV) relaxed those again wherever they give a value, with no wider search. All are on r²SCAN+rVV10's lattice. In the DFT code each final energy had a search for lower electronic states with collinear spins, which doesn't try every magnetic order. There is no spin–orbit, zero-point or thermal term, and no vibrations were calculated. The free atom is in each method's lowest state, which needn't be the real atom's.", "search": "The learned potentials PET-MAD-S v1.6.0 and PET-OMat-S v1.0.0 (with D3) and a third one relaxed 434 random, grown and altered starts, some of them as deep as the lone adatom, and any that split or came within 4.3 Å of its periodic image was dropped. PBEsol at 450 eV on a 2×2 k-mesh shifted off Γ began to relax 28 of their low structures, and went on with 12, of which 7 had the full settings. A potential also chose some of the relaxations' steps, but every structure here ends on DFT's own forces (at most 0.06 eV/Å, or 0.08 in the other relaxed methods).", "definitions": "A cluster is heaped if an atom sits on top of others, or stands over 1.2 Å above one and clearly further from the slab, so an upright one counts. Any other is called flat, and can be tilted, puckered or even three-dimensional. Either may be a saddle. One under which a bond of the slab has parted counts apart, as reacted. Reactions, alloying and defects weren't searched for. But for their difference, the energies are of the lower of flat and heaped, and a positive binding is a gain.", "known_errors": "This method missed our own marks against measurements. In r²SCAN+rVV10, dimers' binding on metals had a median error of 47% (0.09 eV; always guessing the measured median gives 34%), too strong in 6 of 14, with the right sign in 10 of 11 changes over 0.1 eV. Lone atoms' binding, nearly all on metals, had a median error of 26% (0.53 eV; always guessing the measured median gives 15%), too strong in 21 of 26, with the right sign in 48 of 62 changes over 0.1 eV. Whether the flat cluster of six is the lower gave the observed wetting in 50 of 59 pairs, and wrongly said 'wets' in 9 and 'does not wet' in 0, while guessing that metals alone are wetted gets 50. No nitride, silica or passivated face was among these. A search of twice the effort from another seed, on 25 random pairs of this sort, ended over 0.1 eV lower for 8 of 129 structures and as much higher for 1 (by at most 1.2 eV, or 11% of that one's binding against free atoms). It found 6 forms that the first hadn't, and missed 3. With a denser mesh (and a metal one layer thicker) or a wider sheet, the binding per atom of 12 clusters of four against free atoms moved by at most 0.09 eV (2%). Heaped less flat moved by at most 0.11 eV (10% of its mean size), but for one case whose new search missed the lowest heap, by 2.0 eV.", "doubts": ["Some of these results are doubtful; see the notes after them."], "energies_eV": {"heaped less flat, for the whole cluster (positive if flat is lower)": {"PBEsol": 2.89}, "binding per atom, against lone adatoms": {"PBEsol": 1.76}, "binding of the last atom, against a lone adatom": {"PBEsol": 4.46}, "energy per atom over the bulk metal": {"PBEsol": 2.25}, "binding per atom, against free atoms": {"PBEsol": 4.43}}, "changes_of_form": ["In r²SCAN+rVV10 the flat cluster reacted with the surface.", "In RPBE the flat cluster reacted with the surface."], "reacted_over_the_lowest_intact_in_PBEsol_eV": 1.53, "structures_in_PBEsol": {"surface_cell_ang": [[10.15, 0.0], [-5.07, 8.79]], "flat": {"shape": "planar", "raised_atoms": 0, "distances_between_neighbours_ang": [2.52, 2.52, 2.52], "each_atom's_nearest_in_the_slab_ang": ["N 2.02, N 2.02, N 2.09", "N 2.02, N 2.02, N 2.09", "N 2.02, N 2.02, N 2.09"], "heights_over_the_clean_slab's_highest_atom_but_H_ang": [0.8, 0.8, 0.8], "largest_move_of_a_slab_atom_but_H_ang": 0.84, "bader_charge_e": 0.44, "atoms'_Hirshfeld_moments_muB": [0.0, 0.0, 0.0], "moment_of_the_cell_muB": 0.0, "work_function_eV": 3.07, "binding_within_the_cluster_lifted_off_and_frozen_eV": 7.43, "binding_of_that_frozen_cluster_to_the_slab_eV": 5.85, "distance_to_its_periodic_image_ang": 8.1, "atoms_from_its_middle_ang": ["Rh 1.45 0.00 0.00", "Rh -0.73 1.26 0.00", "Rh -0.73 -1.26 0.00"], "nearest_slab_atoms_ang": ["N 1.15 1.99 -0.22", "N 1.15 -1.99 -0.22", "N -2.30 0.00 -0.22", "N -1.72 2.97 -0.68", "N 3.43 0.00 -0.68", "N -1.72 -2.97 -0.68", "H -1.96 -3.39 0.23", "H 3.91 0.00 0.23", "H -1.96 3.39 0.23", "Ta 0.00 0.00 -2.13", "H -3.06 0.00 0.46", "H 1.53 -2.65 0.46", "H 1.53 2.65 0.46", "Ta 0.04 2.94 -1.96", "Ta 2.53 1.51 -1.96", "Ta 0.04 -2.95 -1.96", "Ta -2.57 -1.43 -1.96", "Ta -2.57 1.43 -1.96", "Ta 2.53 -1.51 -1.96"]}, "heaped": {"shape": "planar", "raised_atoms": 1, "distances_between_neighbours_ang": [2.33, 2.38, 2.47], "each_atom's_nearest_in_the_slab_ang": ["H 2.03, H 2.11, N 2.23, N 2.28, N 2.51", "N 2.00, N 2.16, H 2.25", "H 2.87"], "heights_over_the_clean_slab's_highest_atom_but_H_ang": [1.6, 1.54, 3.39], "largest_move_of_a_slab_atom_but_H_ang": 0.11, "bader_charge_e": 0.23, "atoms'_Hirshfeld_moments_muB": [0.4, 0.0, 0.8], "moment_of_the_cell_muB": 1.1, "work_function_eV": 3.94, "binding_within_the_cluster_lifted_off_and_frozen_eV": 7.76, "binding_of_that_frozen_cluster_to_the_slab_eV": 2.64, "distance_to_its_periodic_image_ang": 8.1, "atoms_from_its_middle_ang": ["Rh 1.21 0.37 -0.58", "Rh -0.93 -0.86 -0.64", "Rh -0.28 0.48 1.21"], "nearest_slab_atoms_ang": ["N -0.75 0.46 -2.14", "H 1.98 -1.41 -1.17", "H 1.84 2.31 -1.14", "N -0.68 -2.44 -2.08", "N 1.91 -1.04 -2.15", "H -1.01 1.24 -1.45", "N 1.87 1.92 -2.11", "H -0.94 -3.18 -1.40", "H -3.37 -0.98 -1.13", "Ta 0.98 0.43 -3.38", "N -3.30 -1.02 -2.16", "Ta -1.57 -1.04 -3.39", "H 4.35 0.43 -1.16"]}, "reacted": {"shape": "planar", "distances_between_neighbours_ang": [2.4, 2.41, 2.66], "each_atom's_nearest_in_the_slab_ang": ["N 1.94, N 2.10, N 2.21", "H 1.55, N 2.64, N 2.95", "N 1.91, H 2.19"], "heights_over_the_clean_slab's_highest_atom_but_H_ang": [1.17, 2.36, 1.51], "slab_bonds_parted": {"H–N": 1}, "largest_move_of_a_slab_atom_but_H_ang": 0.1, "bader_charge_e": 0.61, "atoms'_Hirshfeld_moments_muB": [0.0, 0.0, 0.0], "moment_of_the_cell_muB": 0.0, "work_function_eV": 3.95, "distance_to_its_periodic_image_ang": 7.5, "atoms_from_its_middle_ang": ["Rh 1.05 0.91 -0.51", "Rh -1.00 0.57 0.68", "Rh -0.05 -1.48 -0.17"], "nearest_slab_atoms_ang": ["H -0.21 0.33 2.00", "N 0.39 -0.46 -1.72", "H -2.43 1.21 -0.62", "N 0.42 2.60 -1.60", "H 0.47 -3.56 -0.62", "N 2.96 1.08 -1.61", "H -2.24 -1.80 -0.66", "N 0.42 -3.31 -1.63", "H 3.45 1.01 -0.71", "H 0.11 3.12 -0.77", "N -2.17 1.09 -1.63", "N -2.23 -1.86 -1.69", "Ta -0.50 -1.88 -2.90", "Ta -0.47 1.11 -2.88", "Ta 2.09 -0.36 -2.90", "H 2.85 -1.82 -0.66", "Ta 2.08 2.56 -2.88", "N 2.94 -1.85 -1.68"]}}, "lone_adatom": {"binding_against_the_free_atom_eV": {"PBEsol": 2.66, "r²SCAN+rVV10": 1.82, "RPBE": 0.92}, "in_PBEsol": {"each_atom's_nearest_in_the_slab_ang": ["N 1.98, N 1.98, N 1.98"], "heights_over_the_clean_slab's_highest_atom_but_H_ang": [0.88], "largest_move_of_a_slab_atom_but_H_ang": 0.17, "bader_charge_e": 0.25, "atoms'_Hirshfeld_moments_muB": [0.0], "moment_of_the_cell_muB": 0.0, "work_function_eV": 2.9}}, "free_atom's_unpaired_electrons": {"PBEsol": 3.0, "r²SCAN+rVV10": 3.0, "RPBE": 3.0}, "bulk_metal_cohesive_energy_eV": {"PBEsol": 6.67, "r²SCAN+rVV10": 5.79, "RPBE": 4.99}, "clean_slab_in_PBEsol": {"work_function_eV": 2.85}, "other_runs": "Those of the lone adatom, the clean slab and the other references are in this pair's record of two atoms, and each smaller cluster's in its own.", "notes_on_the_results": {"doubts": ["With 2 atoms a structure that is over 1 eV lower counts as reacted only because it stretches a bond by under 0.3 Å past our limit. So energies that use that size rest on that limit, and can jump between sizes or metals.", "The lone adatom is only metastable. A separate search found one that stretches or opens a bond of the surface, and is more strongly bound by 1.13 eV in r²SCAN+rVV10 (38% of its binding) and 1.36 eV in RPBE (60% of its binding).", "With 2 Rh a reacted structure lies lower in PBEsol, so the intact ones that the energies use are only metastable.", "The program questioned the state or energy of the lone adatom in r²SCAN+rVV10 (lower_energy_magnetic_state), the heaped cluster of 2 in r²SCAN+rVV10 (lower_energy_magnetic_state), the flat cluster in r²SCAN+rVV10 (unconfirmed_state), the heaped cluster in r²SCAN+rVV10 (lower_energy_magnetic_state) and the clean slab in r²SCAN+rVV10 (lower_energy_magnetic_state).", "The clean slab is magnetic in r²SCAN+rVV10, which may be an artefact, and the energies there include whatever of that magnetism the metal quenches."]}, "run_times": ["relaxations with a learned potential, and not DFT, 4 runs (111 atoms): 2 to 13 s each on one shared H100.", "search for a cluster's structures on the learned potential PET-MAD-S v1.6.0 (111 atoms): 597 s on 8 vCPUs (Intel Xeon).", "search for a cluster's structures on the learned potential PET-OMat-S v1.0.0 (111 atoms): 386 s on 8 vCPUs (AMD EPYC).", "PBEsol points of a first look at a cluster, in the DFT code, 6 runs (111 atoms): 127 to 352 s each on 16 vCPUs (AMD EPYC, Intel Xeon).", "PBEsol points of a first look at a cluster (first steps chosen on PET-MAD-S v1.6.0, corrected to them), in the DFT code, 9 runs (111 atoms): 109 to 357 s each on 16 vCPUs (AMD EPYC, Intel Xeon).", "PBEsol points of a first look at a cluster (first steps chosen on PET-OMat-S v1.0.0, corrected to them), in the DFT code, 5 runs (111 atoms): 126 to 230 s each on 16 vCPUs (AMD EPYC, Intel Xeon).", "PBEsol points that relax a cluster (first steps chosen on PET-OMat-S v1.0.0, corrected to them), in the DFT code (111 atoms): 217 s on 8 vCPUs (Intel Xeon).", "PBEsol points that relax a cluster, in the DFT code (111 atoms): 80 s on 8 vCPUs (AMD EPYC).", "PBEsol points that relax a cluster (first steps chosen on PET-OMat-S v1.0.0, corrected to them), in the DFT code, 2 runs (111 atoms): 166 to 535 s each on 16 vCPUs (AMD EPYC, Intel Xeon).", "PBEsol points that relax a cluster, with the search for lower states (first steps chosen on PET-OMat-S v1.0.0, corrected to them), in the DFT code, 2 runs (111 atoms): 379 to 493 s each on 32 vCPUs (AMD EPYC).", "PBEsol points that relax a cluster, with the search for lower states, in the DFT code, 4 runs (111 atoms): 414 to 6,193 s each on 32 vCPUs (AMD EPYC, Intel Xeon).", "search for a cluster's structures at the lone adatom's depth, on the learned potential PET-MAD-S v1.6.0, 3 runs (111 atoms): 145 to 200 s each on 16 vCPUs (AMD EPYC).", "search for a cluster's structures at the lone adatom's depth, on the learned potential PET-OMat-S v1.0.0, 3 runs (111 atoms): 75 to 183 s each on 16 vCPUs (AMD EPYC, Intel Xeon).", "PBEsol points that relax a cluster (first steps chosen on PET-MAD-S v1.6.0, corrected to them), in the DFT code (111 atoms): 251 s on 8 vCPUs (Intel Xeon).", "PBEsol points that relax a cluster, with the search for lower states (first steps chosen on PET-MAD-S v1.6.0, corrected to them), in the DFT code, 2 runs (111 atoms): 617 to 631 s each on 32 vCPUs (Intel Xeon).", "PBEsol points of a first look at a cluster (first steps chosen on PET-MAD-S v1.6.0, corrected to them), in the DFT code, 4 runs (111 atoms): 25 to 33 s each on one H100.", "PBEsol points of a first look at a cluster (first steps chosen on PET-OMat-S v1.0.0, corrected to them), in the DFT code, 4 runs (111 atoms): 21 to 31 s each on one H100.", "r²SCAN+rVV10 points that relax a cluster, with the search for lower states (first steps chosen on PET-MAD-S v1.6.0, corrected to them), in the DFT code (111 atoms): 2,222 s on 32 vCPUs (AMD EPYC).", "RPBE points that relax a cluster, with the search for lower states (first steps chosen on PET-MAD-S v1.6.0, corrected to them), in the DFT code (111 atoms): 1,398 s on 32 vCPUs (Intel Xeon).", "PBEsol single points of a cluster lifted off its slab, with the search for lower states, in the DFT code, 2 runs (3 atoms): 51 to 152 s each on 8 vCPUs (AMD EPYC, Intel Xeon).", "r²SCAN+rVV10 points that relax a cluster, with the search for lower states (first steps chosen on PET-OMat-S v1.0.0, corrected to them), in the DFT code (111 atoms): 5,399 s on 32 vCPUs (AMD EPYC).", "RPBE points that relax a cluster, with the search for lower states (first steps chosen on PET-OMat-S v1.0.0, corrected to them), in the DFT code (111 atoms): 673 s on 32 vCPUs (AMD EPYC)."]}